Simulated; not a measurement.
{"series": "Pairs of Zr on a site of Al with a defect on a site of Al in wurtzite AlN, at the charge +1", "what_changes": "the partner", "about": "These values are gathered from the members' own records, and the series may have further members that aren't given here. A pair of members is compared in the methods that have both. The methods disagree on it if two put it in opposite orders, each by more than any stated margin, and it's otherwise too close to tell if one is within that margin. Signs are counted likewise. A percentage is null where the mean size is within the margin. Agreement between methods doesn't show that they're right.", "quantities": [{"quantity": "the relaxation volume with the Fermi level tied to the conduction band's edge, in Å³", "methods_and_checks": ["Plane-wave PAW DFT, from supercells' stresses, with each method on its own lattice. Against measurements, and as a share of their mean size, HSE06 missed the volumes of 12 dopants in Si, Ge, GaAs and diamond by 20% on average, the pressure shifts of 16 levels in Si, Ge, GaAs and InP by 19%, and the traceless dipoles of 6 defects in Si and diamond by 26%, with every clear sign right. Most of those levels' shifts are largely the band's own. No other host was checked, and so no oxide or nitride."], "members": [{"member": "B on a site of Al", "HSE06": 4.8, "DD-r²SCAN": 5.2, "r²SCAN": 5.1}, {"member": "Be on a site of Al", "HSE06": 13.6, "DD-r²SCAN": 13.9, "r²SCAN": 13.5}, {"member": "Ca on a site of Al", "HSE06": 27.0, "DD-r²SCAN": 27.1, "r²SCAN": 26.9}, {"member": "Hf on a site of Al", "HSE06": 24.7, "DD-r²SCAN": 24.9, "r²SCAN": 24.8}, {"member": "Mg on a site of Al", "HSE06": 20.5, "DD-r²SCAN": 20.7, "HSEsol": 19.9}, {"member": "Sc on a site of Al", "HSE06": 22.1, "DD-r²SCAN": 22.3, "r²SCAN": 22.3}, {"member": "Si on a site of Al", "HSE06": 12.9, "DD-r²SCAN": 13.2, "r²SCAN": 13.1}, {"member": "Ti on a site of Al", "HSE06": 19.4, "DD-r²SCAN": 19.7, "r²SCAN": 19.3}, {"member": "Y on a site of Al", "HSE06": 27.6, "DD-r²SCAN": 27.9, "r²SCAN": 27.9}, {"member": "Zn on a site of Al", "HSE06": 19.3, "DD-r²SCAN": 19.5, "r²SCAN": 18.6}, {"member": "Zr on a site of Al", "HSE06": 25.2, "DD-r²SCAN": 25.5, "r²SCAN": 25.5}], "agreement": {"margin": 0.7, "all methods": {"on_each_member's_sign": {"agree": 11, "disagree": 0}, "on_each_pair's_order": {"agree": 51, "disagree": 0, "too_close_to_tell": 4}}, "DD-r²SCAN against HSE06": {"on_each_member's_sign": {"agree": 11, "disagree": 0}, "on_each_pair's_order": {"agree": 51, "disagree": 0, "too_close_to_tell": 4}, "mean_difference": 0.255, "mean_absolute_difference_as_percent_of_the_mean_size": 1.3, "mean_absolute_difference_in_changes_between_members_as_percent_of_their_mean_size": 1.1}, "r²SCAN against HSE06": {"on_each_member's_sign": {"agree": 10, "disagree": 0}, "on_each_pair's_order": {"agree": 41, "disagree": 0, "too_close_to_tell": 4}, "mean_difference": 0.04, "mean_absolute_difference_as_percent_of_the_mean_size": 1.2, "mean_absolute_difference_in_changes_between_members_as_percent_of_their_mean_size": 3.9}}}]}